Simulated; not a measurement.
{"series": "Adsorption of compounds of S on bare monoclinic HfO₂(-111)", "what_changes": "the ligands", "about": "These values are gathered from the members' own records, and the series may have further members that aren't given here. A pair of members is compared in the methods that have both. The methods disagree on it if two put it in opposite orders, each by more than any stated margin, and it's otherwise too close to tell if one is within that margin. Signs are counted likewise. A percentage is null where the mean size is within the margin. Agreement between methods doesn't show that they're right.", "quantities": [{"quantity": "adsorption energy, in eV", "methods_and_checks": ["Plane-wave PAW DFT, with one adsorbate in a periodic slab's cell. A learned potential proposed the poses, r²SCAN+rVV10 relaxed the best, and the other functionals took its lowest structure, which they relaxed again on metals and left as it was elsewhere, so another form may be lower in them. Each value is for the lowest structure found in which the adsorbate stays whole, counted from the clean slab and the free adsorbate, and is negative for binding. A member that reacted in every start, or in effect in its lowest structure, is missing. Reactions weren't searched for and no barrier was calculated, so a member with no remark on a lower product may be only metastable too. Members can also differ in their cell, as each one's coverage shows, and unlike surfaces in their slab's thickness and in how fully they're ended."], "members": [{"member": "SOCl2", "note": "0.8 per nm²; Cl bonded to the surface's Hf at 2.57 Å, with 1 S–Cl bond much stretched; the search also met a lower product of a reaction, at -3.23 eV in r²SCAN+rVV10; its class is unchecked against measurements; its own record has a doubt", "r²SCAN+rVV10": -2.15, "rev-vdW-DF2": -1.67, "RPBE-D3": -1.28, "HSE06-D3": -2.24, "ωB97M-V": -2.12}, {"member": "SF4", "note": "0.8 per nm²; F bonded to the surface's Hf at 2.16 Å; the search also met a lower product of a reaction, at -3.08 eV in r²SCAN+rVV10; its class is unchecked against measurements", "r²SCAN+rVV10": -0.99, "rev-vdW-DF2": -0.81, "RPBE-D3": -0.53, "HSE06-D3": -0.8, "ωB97M-V": -0.91}, {"member": "SF6", "note": "0.8 per nm²; F bonded to the surface's Hf at 2.63 Å; its class is unchecked against measurements", "r²SCAN+rVV10": -0.45, "rev-vdW-DF2": -0.28, "RPBE-D3": -0.21, "HSE06-D3": -0.39, "ωB97M-V": -0.44}], "agreement": {"margin": 0.05, "all methods": {"on_each_member's_sign": {"agree": 3, "disagree": 0}, "on_each_pair's_order": {"agree": 3, "disagree": 0}}, "rev-vdW-DF2 against r²SCAN+rVV10": {"on_each_member's_sign": {"agree": 3, "disagree": 0}, "on_each_pair's_order": {"agree": 3, "disagree": 0}, "mean_difference": 0.277, "mean_absolute_difference_as_percent_of_the_mean_size": 23.1, "mean_absolute_difference_in_changes_between_members_as_percent_of_their_mean_size": 18.2}, "RPBE-D3 against r²SCAN+rVV10": {"on_each_member's_sign": {"agree": 3, "disagree": 0}, "on_each_pair's_order": {"agree": 3, "disagree": 0}, "mean_difference": 0.523, "mean_absolute_difference_as_percent_of_the_mean_size": 43.7, "mean_absolute_difference_in_changes_between_members_as_percent_of_their_mean_size": 37.1}, "HSE06-D3 against r²SCAN+rVV10": {"on_each_member's_sign": {"agree": 3, "disagree": 0}, "on_each_pair's_order": {"agree": 3, "disagree": 0}, "mean_difference": 0.0533, "mean_absolute_difference_as_percent_of_the_mean_size": 9.5, "mean_absolute_difference_in_changes_between_members_as_percent_of_their_mean_size": 16.5}, "ωB97M-V against r²SCAN+rVV10": {"on_each_member's_sign": {"agree": 3, "disagree": 0}, "on_each_pair's_order": {"agree": 3, "disagree": 0}, "mean_difference": 0.04, "mean_absolute_difference_as_percent_of_the_mean_size": 3.3, "mean_absolute_difference_in_changes_between_members_as_percent_of_their_mean_size": 4.1}}}]}